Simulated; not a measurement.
{"material": "P4₂/mnm MoO₂(101) on R-3m GeSb₂Te₄(0001)", "family": "metals on semiconductors and insulators", "design": {"substrate": "GeSb2Te4", "film": "MoO2 P4_2/mnm", "fit": 1}, "method": "One abrupt interface between two stoichiometric slabs in vacuum, at 0 K, with the film strained to the substrate. Indices are on the axes of each space group's standard setting. Each crystal was relaxed beforehand in r²SCAN+rVV10 in VASP. The learned potential PET-MAD ranked its faces and endings, and with D3 chose the arrangement, and but for magnetic metals and some other magnets set the film's thinning and inner displacements and each slab's far face, which DFT holds as they are. r²SCAN+rVV10 in our DFT code (PAW, 480 eV, dipole correction) relaxed up to 6 Å on each side of the interface, and the same atoms of each slab alone, for up to three pairs of endings. The values are those of the pair with the highest work of separation less the cost of its two cuts, which is the potential's less what the bare slabs gain in DFT. Band edges are those of the unstrained bulk crystals in HSE06, plus any spin–orbit shift, lined up by the atoms' potentials in each slab's middle, and followed to the interface along any field there. The spin–orbit shifts of GeSb₂Te₄ are HSE06's own, on that build. They're how far the whole zone's edges move, against the mean potential, when the coupling is turned on.", "check_against_measurements": {"summary": "The barriers were compared with published measurements on 249 pairs, whatever face was measured and with a pair's two barriers related by its measured gap, and were 0.45 eV off for electrons and 0.53 for holes (root mean square), with the largest misses on wide gaps. Their differences between two substrates under one metal beat predicting none, though for electrons only narrowly without the gaps of over 5 eV, but those between two metals on one substrate didn't: they were 0.44 eV off against 0.38, though 70% of those measured at 0.2 eV or more had the right sign. The works were compared with those of 62 pairs, mostly from liquid drops on ceramics or glass and then raised by 28% (the median by which the solid metals' calculated surface energies exceed their liquids' measured surface tensions), and were 0.76 J/m² too high on average, most of all on nitrides, SiC and diamond, and their differences were worse than predicting none (1.04 against 0.54 J/m²). The dipole is unchecked. Where two metals' barriers were calculated to differ by 0.65 eV or more, the measured difference was typically a third of that, so a ranking of metals is the calculation's, and may not hold in real contacts. The 25 electron barriers that were calculated at 0.6 eV or less, with 1.5 eV or more for holes, were 0.5 eV too low on average. About a fifth of the library was added after this comparison: most of its magnets, ordered alloys and semimetals, every crystal of over 24 atoms, and those with Pr, Nd or a noble gas. Eleven electron barriers with those metals, seven of them Cr's, were then 0.77 eV off, or 0.43 without Cr on BN, which was 2.2 eV too low. Three more were stopped unfinished.", "properties": {"electron barrier": {"bar": "missed, with an error in a change of substrate of 0.63 eV, against a bar of 0.40 and 1.31 for predicting no change", "least_change_taken_as_resolved": "0.65 eV"}, "hole barrier": {"bar": "missed, with an error in a change of substrate of 0.80 eV, against a bar of 0.40 and 1.71 for predicting no change", "least_change_taken_as_resolved": "0.8 eV"}}, "failed": {"a barrier's change between two metals on one substrate": "an error of 0.44 eV, against a bar of 0.40 and 0.38 for predicting no change", "work of separation": "an error in a change of 1.04 J/m², against a bar of 0.45 and 0.54 for predicting no change"}}, "known_limit": "Against measurements of liquid metals on crystals with a gap, this method's works of separation did worse than predicting no change. They are those of ideal, clean faces, and can be many times the measured ones, above all on diamond, SiC and nitrides. Our DFT code often warns that a k-mesh, which is shifted off Γ, lacks the crystal's symmetry. For 107 bulk crystals with that warning, the HSE06 gaps were within 0.1 eV of VASP's. Its effect on the slabs is untested.", "warnings": ["MoO₂ is taken to have no magnetic order, and so has no spin here, whether or not r²SCAN would give it a moment.", "GeSb₂Te₄ is a small ordered cell, which stands for a crystal whose mixed atoms are usually disordered. Its gap and band edges may differ from a random one's by a few tenths of an eV.", "Nothing tests how far the two crystals would react in time, or whether this interface could be grown. Other faces, endings or oxygen contents can give very different values."], "caution": "Some of these results are doubtful; see the notes after them.", "substrate": {"formula": "GeSb2Te4", "space_group": "R-3m", "lattice_lengths_A": [4.26, 4.26, 41.25], "face": "(0001)", "cells_in_the_ending": 1, "outer_planes_before_relaxing": "Te, Sb at 1.7 Å", "on_the_relaxed_bare_face": "each element's outermost atom lies at a depth of 0.0 Å for Te, 1.7 Å for Sb and 5.4 Å for Ge", "hse06_gap_eV": 0.12, "r2scan_rvv10_gap_without_spin_orbit_coupling_eV": 0.31, "spin_orbit_coupling_included": true, "bare_ionisation_energy_eV": 4.57, "bare_electron_affinity_eV": 4.44}, "film": {"formula": "MoO2", "space_group": "P4_2/mnm", "lattice_lengths_A": [4.912, 4.912, 2.706], "face": "(101)", "cells_in_the_ending": 1, "outer_planes_before_relaxing": "O₂, Mo₂ at 0.7 Å, O₂ at 1.3 Å, O₂ at 2.4 Å", "on_the_relaxed_bare_face": "each element's outermost atom lies at a depth of 0.0 Å for O and 0.5 Å for Mo", "note": "The lattice lengths are the unstrained crystal's, and the bare levels the strained film's.", "bare_work_function_eV": null}, "fit": "4 cells of MoO₂(101) on 7 of GeSb₂Te₄(0001), with [12-1] along [41-50], in 110.0 Å² and 218 atoms; the film is strained by +0.5% and −0.7% in the plane and +0.4% along its normal", "values": {"electron_barrier_eV": null, "hole_barrier_eV": null, "work_of_separation_J_per_m2": 0.68, "shortest_distance_across_A": 2.8, "interface_dipole_eV": null}, "standard_errors": {"electron_barrier_eV": null, "hole_barrier_eV": null, "interface_dipole_eV": null}, "definitions": {"electron_barrier_eV": "The substrate's conduction edge less the Fermi level.", "hole_barrier_eV": "The Fermi level less the substrate's valence edge.", "work_of_separation_J_per_m2": "The energy to part the interface into two relaxed slabs, with the film still strained.", "shortest_distance_across_A": "The shortest distance between an atom of the substrate and one of the film.", "interface_dipole_eV": "How far joining raises the film's levels against the substrate's, from where a common vacuum level puts them.", "standard_errors": "Rough allowances for tied endings, a field in a slab, charge in r²SCAN's bands or a semimetal's gap on the k-mesh. They aren't statistical, and leave out the method's own error."}, "search": ["the learned potential PET-MAD, with D3's dispersion, relaxed 32 placings, and has a work of separation of 0.65 J/m² for this one", "GeSb₂Te₄ ends, before relaxing and in one cell of its face, in Te, Sb at 1.7 Å", "MoO₂ ends, before relaxing and in one cell of its face, in O₂, Mo₂ at 0.7 Å, O₂ at 1.3 Å, O₂ at 2.4 Å"], "other_endings": [], "bonding": "shortest distance across 2.80 Å (Mo–Te, the film's atom first); contacts within 1.17 times their covalent radii and 0.7 Å of both atoms' shortest: Mo–Te 5.5 per nm² at 2.80–3.06 Å", "structure": {"cell_A": [[-2.13, 11.067, 0.0], [-8.52, -7.378, 0.0], [0.0, 0.0, 51.2]], "symbols": "Te Sb Te Ge Te Sb Te Te Sb Te Ge Te Sb Te Te Sb Te Ge Te Sb Te Te Sb Te Ge Te Sb Te Te Sb Te Ge Te Sb Te Te Sb Te Ge Te Sb Te Te Sb Te Ge Te Sb Te Te Sb Te Ge Te Sb Te Te Sb Te Ge Te Sb Te Te Sb Te Ge Te Sb Te Te Sb Te Ge Te Sb Te Te Sb Te Ge Te Sb Te Te Sb Te Ge Te Sb Te Te Sb Te Ge Te Sb Te O O Mo Mo O O O O Mo Mo O O O O Mo Mo O O O O Mo Mo O O O O Mo Mo O O O O Mo Mo O O O O Mo Mo O O O O Mo Mo O O O O Mo Mo O O O O Mo Mo O O O O Mo Mo O O O O Mo Mo O O O O Mo Mo O O O O Mo Mo O O O O Mo Mo O O O O Mo Mo O O O O Mo Mo O O O O Mo Mo O O O O Mo Mo O O O O Mo Mo O O", "substrate_atoms": 98, "positions_from_the_learned_potential_A": [[-6.39, -1.23, 6.83], [-4.25, -2.46, 8.53], [-6.39, -3.69, 10.54], [-6.39, -1.23, 12.2], [-4.26, -2.46, 13.89], [-4.26, -0.0, 15.89], [-6.39, -1.23, 17.59], [-4.26, -2.46, 20.55], [-6.39, -3.69, 22.25], [-6.39, -1.23, 24.26], [-4.26, -2.46, 25.95], [-4.22, -0.01, 27.75], [-6.41, -1.13, 29.52], [-4.51, -2.21, 31.4], [-8.52, 2.46, 6.83], [-6.38, 1.23, 8.53], [-8.52, 0.0, 10.54], [-8.52, 2.46, 12.2], [-6.39, 1.23, 13.89], [-6.39, 3.69, 15.89], [-8.52, 2.46, 17.59], [-6.39, 1.23, 20.55], [-8.52, 0.0, 22.25], [-8.52, 2.46, 24.26], [-6.39, 1.23, 25.95], [-6.36, 3.72, 27.74], [-8.48, 2.47, 29.42], [-6.48, 1.35, 31.12], [-4.26, 2.46, 6.83], [-2.12, 1.23, 8.53], [-4.26, 0.0, 10.54], [-4.26, 2.46, 12.2], [-2.13, 1.23, 13.89], [-2.13, 3.69, 15.89], [-4.26, 2.46, 17.59], [-2.13, 1.23, 20.55], [-4.26, 0.0, 22.25], [-4.26, 2.46, 24.26], [-2.13, 1.23, 25.95], [-2.07, 3.67, 27.65], [-4.28, 2.56, 29.63], [-2.0, 1.25, 31.52], [-6.39, 6.15, 6.83], [-4.25, 4.92, 8.53], [-6.39, 3.69, 10.54], [-6.39, 6.15, 12.2], [-4.26, 4.92, 13.89], [-4.26, 7.38, 15.89], [-6.39, 6.15, 17.59], [-4.26, 4.92, 20.55], [-6.39, 3.69, 22.25], [-6.39, 6.15, 24.26], [-4.26, 4.92, 25.95], [-4.18, 7.39, 27.68], [-6.46, 6.34, 29.64], [-4.39, 5.02, 31.39], [-8.52, -4.92, 6.83], [-8.51, 4.92, 8.53], [-8.52, -7.38, 10.54], [-8.52, -4.92, 12.2], [-8.52, 4.92, 13.89], [-6.39, -3.69, 15.89], [-8.52, -4.92, 17.59], [-8.52, 4.92, 20.55], [-10.65, 3.69, 22.25], [-8.52, -4.92, 24.26], [-8.52, 4.92, 25.95], [-6.41, -3.71, 27.64], [-8.56, -4.95, 29.6], [-8.37, 4.81, 31.16], [-2.13, 6.15, 6.83], [-8.51, -2.46, 8.53], [-2.13, 3.69, 10.54], [-2.13, 6.15, 12.2], [-8.52, -2.46, 13.89], [-8.52, -0.0, 15.89], [-2.13, 6.15, 17.59], [-8.52, -2.46, 20.55], [-2.13, 3.69, 22.25], [-2.13, 6.15, 24.26], [-8.52, -2.46, 25.95], [-8.6, -0.03, 27.56], [-2.13, 6.15, 29.77], [-8.42, -2.65, 31.33], [-2.13, -1.23, 6.83], [-2.12, 8.61, 8.53], [-4.26, 7.38, 10.54], [-2.13, -1.23, 12.2], [-2.13, 8.61, 13.89], [-0.0, -0.0, 15.89], [-2.13, -1.23, 17.59], [-2.13, 8.61, 20.55], [-4.26, 7.38, 22.25], [-2.13, -1.23, 24.26], [-2.13, 8.61, 25.95], [-0.11, -0.04, 27.61], [-1.99, -1.19, 29.77], [-2.11, 8.41, 31.62], [-7.73, 2.74, 44.37], [-10.0, 1.06, 44.37], [-7.56, 4.44, 43.63], [-8.3, 0.99, 43.63], [-8.63, -0.96, 43.16], [-6.34, 0.7, 43.16], [-8.59, 1.95, 42.02], [-6.65, 4.01, 42.01], [-8.58, 3.85, 41.46], [-9.03, 0.06, 41.46], [-5.42, 1.96, 40.7], [-7.25, -0.24, 40.69], [-9.73, 0.83, 39.67], [-7.92, 3.04, 39.67], [-9.82, 2.69, 38.92], [-6.09, 2.68, 38.92], [-6.61, 0.85, 38.35], [-8.51, -1.26, 38.35], [-2.17, 7.44, 37.27], [-8.82, 2.22, 37.26], [-2.18, 9.33, 36.71], [-6.98, 1.94, 36.71], [-7.69, 0.12, 36.0], [-5.14, 1.49, 35.98], [-7.6, 2.68, 34.85], [-10.04, 1.23, 34.92], [-3.54, 8.16, 34.2], [-8.27, 0.7, 34.27], [-8.77, -0.98, 33.8], [-6.4, 0.52, 33.86], [-4.54, -0.95, 44.37], [-6.81, -2.63, 44.37], [-4.36, 0.75, 43.63], [-5.1, -2.7, 43.63], [-5.44, -4.65, 43.16], [-5.27, 8.07, 43.16], [-5.4, -1.74, 42.02], [-3.45, 0.32, 42.01], [-5.38, 0.16, 41.46], [-5.83, -3.63, 41.46], [-2.23, -1.73, 40.7], [-6.18, 7.14, 40.69], [-6.54, -2.86, 39.67], [-4.73, -0.65, 39.67], [-6.63, -1.0, 38.92], [-2.9, -1.0, 38.92], [-3.41, -2.84, 38.35], [-7.45, 6.13, 38.34], [-7.49, -3.62, 37.26], [-5.6, -1.49, 37.26], [-7.49, -1.77, 36.7], [-3.75, -1.77, 36.71], [-4.47, -3.57, 35.94], [-4.06, 8.83, 35.97], [-4.33, -1.05, 34.87], [-6.83, -2.46, 34.86], [-8.91, -2.89, 34.16], [-5.06, -2.98, 34.16], [-5.56, -4.69, 33.74], [-5.28, 7.89, 33.76], [-8.8, -4.64, 44.37], [-2.55, 1.06, 44.37], [-8.62, -2.94, 43.63], [-0.84, 0.99, 43.63], [-1.18, -0.96, 43.16], [-9.53, 4.38, 43.16], [-1.14, 1.95, 42.02], [-7.71, -3.37, 42.01], [-1.12, 3.85, 41.46], [-1.57, 0.06, 41.46], [-6.49, -5.42, 40.7], [-10.44, 3.45, 40.69], [-2.28, 0.83, 39.67], [-8.99, -4.34, 39.67], [-2.37, 2.69, 38.92], [-7.16, -4.69, 38.92], [-7.67, -6.53, 38.35], [-3.19, 9.81, 38.36], [-3.24, 0.07, 37.27], [-1.36, 2.21, 37.26], [-3.24, 1.96, 36.71], [-8.04, -5.45, 36.7], [-0.24, 0.12, 35.97], [-8.33, 5.18, 35.94], [-8.65, -4.69, 34.88], [-2.61, 1.22, 34.94], [-4.63, 0.8, 34.28], [-0.86, 0.7, 34.18], [-1.34, -1.03, 33.81], [-9.67, 4.27, 33.78], [-3.47, 6.43, 44.37], [-5.74, 4.75, 44.37], [-3.3, 8.12, 43.63], [-4.04, 4.68, 43.63], [-4.37, 2.73, 43.16], [-2.08, 4.38, 43.16], [-4.33, 5.64, 42.02], [-2.39, 7.7, 42.01], [-4.32, 7.54, 41.46], [-4.77, 3.75, 41.46], [-1.16, 5.65, 40.7], [-2.99, 3.45, 40.69], [-5.47, 4.51, 39.67], [-3.66, 6.72, 39.67], [-5.56, 6.37, 38.92], [-1.83, 6.37, 38.92], [-2.35, 4.54, 38.35], [-4.26, 2.44, 38.36], [-6.43, 3.77, 37.27], [-4.55, 5.89, 37.26], [-6.43, 5.62, 36.68], [-2.69, 5.61, 36.7], [-3.42, 3.8, 35.95], [-9.39, -2.21, 35.96], [-3.3, 6.33, 34.88], [-5.8, 4.89, 34.86], [-7.87, 4.52, 34.17], [-4.02, 4.37, 34.13], [-4.48, 2.61, 33.73], [-2.16, 4.25, 33.75]], "relaxed_positions_A": [[-6.39, -1.23, 6.83], [-4.25, -2.46, 8.53], [-6.39, -3.69, 10.54], [-6.39, -1.23, 12.2], [-4.26, -2.46, 13.89], [-4.26, 0.0, 15.89], [-6.39, -1.23, 17.59], [-4.26, -2.46, 20.55], [-6.39, -3.69, 22.25], [-6.39, -1.23, 24.26], [-4.26, -2.46, 25.95], [-4.22, -0.01, 27.7], [-6.39, -1.14, 29.47], [-4.53, -2.3, 31.36], [-8.52, 2.46, 6.83], [-6.38, 1.23, 8.53], [-8.52, 0.0, 10.54], [-8.52, 2.46, 12.2], [-6.39, 1.23, 13.89], [-6.39, 3.69, 15.89], [-8.52, 2.46, 17.59], [-6.39, 1.23, 20.55], [-8.52, 0.0, 22.25], [-8.52, 2.46, 24.26], [-6.39, 1.23, 25.95], [-6.37, 3.7, 27.68], [-8.43, 2.47, 29.42], [-6.42, 1.27, 31.14], [-4.26, 2.46, 6.83], [-2.12, 1.23, 8.53], [-4.26, 0.0, 10.54], [-4.26, 2.46, 12.2], [-2.13, 1.23, 13.89], [-2.13, 3.69, 15.89], [-4.26, 2.46, 17.59], [-2.13, 1.23, 20.55], [-4.26, 0.0, 22.25], [-4.26, 2.46, 24.26], [-2.13, 1.23, 25.95], [-2.08, 3.65, 27.64], [-4.28, 2.55, 29.65], [-1.99, 1.26, 31.53], [-6.39, 6.15, 6.83], [-4.25, 4.92, 8.53], [-6.39, 3.69, 10.54], [-6.39, 6.15, 12.2], [-4.26, 4.92, 13.89], [-4.26, 7.38, 15.89], [-6.39, 6.15, 17.59], [-4.26, 4.92, 20.55], [-6.39, 3.69, 22.25], [-6.39, 6.15, 24.26], [-4.26, 4.92, 25.95], [-4.2, 7.36, 27.66], [-6.44, 6.3, 29.63], [-4.38, 5.02, 31.41], [-8.52, -4.92, 6.83], [-8.51, 4.92, 8.53], [-8.52, -7.38, 10.54], [-8.52, -4.92, 12.2], [-8.52, 4.92, 13.89], [-6.39, -3.69, 15.89], [-8.52, -4.92, 17.59], [-8.52, 4.92, 20.55], [-10.65, 3.69, 22.25], [-8.52, -4.92, 24.26], [-8.52, 4.92, 25.95], [-6.41, -3.72, 27.59], [-8.54, -4.94, 29.58], [-8.35, 4.77, 31.18], [-2.13, 6.15, 6.83], [-8.51, -2.46, 8.53], [-2.13, 3.69, 10.54], [-2.13, 6.15, 12.2], [-8.52, -2.46, 13.89], [-8.52, 0.0, 15.89], [-2.13, 6.15, 17.59], [-8.52, -2.46, 20.55], [-2.13, 3.69, 22.25], [-2.13, 6.15, 24.26], [-8.52, -2.46, 25.95], [-8.59, -0.04, 27.53], [-2.12, 6.12, 29.83], [-8.4, -2.65, 31.36], [-2.13, -1.23, 6.83], [-2.12, 8.61, 8.53], [-4.26, 7.38, 10.54], [-2.13, -1.23, 12.2], [-2.13, 8.61, 13.89], [0.0, 0.0, 15.89], [-2.13, -1.23, 17.59], [-2.13, 8.61, 20.55], [-4.26, 7.38, 22.25], [-2.13, -1.23, 24.26], [-2.13, 8.61, 25.95], [-0.09, -0.06, 27.62], [-2.03, -1.19, 29.84], [-2.14, 8.41, 31.61], [-7.75, 2.79, 44.38], [-10.02, 1.11, 44.37], [-7.58, 4.48, 43.63], [-8.32, 1.04, 43.64], [-8.65, -0.91, 43.17], [-6.36, 0.74, 43.17], [-8.61, 2.0, 42.03], [-6.67, 4.06, 42.02], [-8.6, 3.89, 41.46], [-9.05, 0.11, 41.46], [-5.44, 2.01, 40.7], [-7.27, -0.19, 40.7], [-9.75, 0.87, 39.67], [-7.94, 3.08, 39.68], [-9.84, 2.73, 38.92], [-6.11, 2.73, 38.93], [-6.63, 0.9, 38.36], [-8.54, -1.21, 38.36], [-2.19, 7.5, 37.28], [-8.83, 2.26, 37.28], [-2.2, 9.4, 36.73], [-6.99, 1.99, 36.73], [-7.68, 0.15, 36.05], [-5.17, 1.6, 36.01], [-7.61, 2.79, 34.85], [-10.02, 1.3, 34.94], [-3.52, 8.24, 34.21], [-8.28, 0.77, 34.29], [-8.75, -0.95, 33.82], [-6.44, 0.63, 33.88], [-4.56, -0.9, 44.38], [-6.83, -2.58, 44.37], [-4.38, 0.8, 43.63], [-5.12, -2.65, 43.64], [-5.46, -4.6, 43.17], [-5.29, 8.12, 43.17], [-5.42, -1.69, 42.03], [-3.47, 0.37, 42.02], [-5.4, 0.21, 41.46], [-5.85, -3.58, 41.46], [-2.25, -1.68, 40.7], [-6.2, 7.19, 40.7], [-6.56, -2.81, 39.67], [-4.75, -0.6, 39.68], [-6.65, -0.95, 38.92], [-2.92, -0.96, 38.93], [-3.43, -2.79, 38.37], [-7.47, 6.18, 38.36], [-7.51, -3.57, 37.28], [-5.62, -1.45, 37.28], [-7.5, -1.71, 36.72], [-3.76, -1.71, 36.73], [-4.45, -3.53, 36.0], [-4.09, 8.94, 36.03], [-4.34, -0.93, 34.9], [-6.8, -2.41, 34.89], [-8.9, -2.82, 34.17], [-5.03, -2.9, 34.17], [-5.51, -4.66, 33.76], [-5.3, 7.99, 33.8], [-8.82, -4.59, 44.38], [-2.57, 1.11, 44.37], [-8.64, -2.89, 43.63], [-0.86, 1.04, 43.64], [-1.2, -0.91, 43.17], [-9.55, 4.43, 43.17], [-1.16, 2.0, 42.03], [-7.73, -3.32, 42.02], [-1.14, 3.89, 41.46], [-1.59, 0.11, 41.46], [-6.51, -5.37, 40.7], [-10.46, 3.5, 40.7], [-2.3, 0.87, 39.67], [-9.01, -4.29, 39.68], [-2.39, 2.73, 38.92], [-7.18, -4.64, 38.93], [-7.69, -6.48, 38.36], [-3.21, 9.87, 38.37], [-3.27, 0.13, 37.29], [-1.37, 2.25, 37.29], [-3.26, 2.02, 36.73], [-8.04, -5.4, 36.72], [-0.21, 0.16, 36.01], [-8.35, 5.28, 36.0], [-8.66, -4.6, 34.91], [-2.58, 1.27, 34.96], [-4.65, 0.87, 34.27], [-0.89, 0.78, 34.17], [-1.31, -0.99, 33.81], [-9.7, 4.38, 33.78], [-3.49, 6.48, 44.38], [-5.76, 4.8, 44.37], [-3.32, 8.17, 43.63], [-4.06, 4.73, 43.64], [-4.39, 2.78, 43.17], [-2.1, 4.43, 43.17], [-4.35, 5.69, 42.03], [-2.41, 7.75, 42.02], [-4.34, 7.58, 41.46], [-4.79, 3.8, 41.46], [-1.18, 5.7, 40.7], [-3.01, 3.5, 40.7], [-5.49, 4.56, 39.67], [-3.68, 6.77, 39.68], [-5.58, 6.42, 38.92], [-1.86, 6.42, 38.93], [-2.37, 4.59, 38.37], [-4.28, 2.49, 38.37], [-6.46, 3.82, 37.29], [-4.55, 5.93, 37.28], [-6.44, 5.69, 36.71], [-2.69, 5.66, 36.71], [-3.38, 3.84, 36.0], [-9.41, -2.13, 36.01], [-3.28, 6.44, 34.91], [-5.75, 4.95, 34.9], [-7.89, 4.6, 34.2], [-4.02, 4.45, 34.14], [-4.44, 2.66, 33.74], [-2.17, 4.35, 33.75]], "largest_force_eV_per_A": 0.063}, "notes_on_the_results": {"warnings": ["Spin–orbit coupling may close or invert GeSb₂Te₄'s gap, so its edges may be out by a few tenths of an eV.", "The Fermi level has reached r²SCAN's own conduction band, whose carriers hold it back, so the barriers are less sure. The edges are read just behind the relaxed atoms.", "In the joined cell, through much of the slab of MoO₂, some distances between neighbours have changed by about 0.3 Å beyond any strain, so it may no longer have the structure that is named.", "The comparison with measurements had no search of the whole zone, and took every spin–orbit shift from r²SCAN, so it doesn't test how the edges of GeSb₂Te₄ are found here."], "why_null": "Values of bare_work_function_eV, electron_barrier_eV, hole_barrier_eV and interface_dipole_eV that aren't known to be sound are left out."}, "run_times": ["structure search with the learned potential PET-MAD and D3 (218 atoms): 488 s on 16 vCPUs (AMD EPYC).", "r²SCAN+rVV10 potentials and edges of a bulk crystal in our DFT code (7 atoms): 18 s on 16 vCPUs (Intel Xeon).", "HSE06 band edges of a bulk crystal in our DFT code (7 atoms): 31 s on 16 vCPUs (AMD EPYC).", "r²SCAN+rVV10 relaxation of a slab in our DFT code, 3 runs (98 to 218 atoms): 82 to 1,647 s each on 16 vCPUs (AMD EPYC, Intel Xeon).", "r²SCAN+rVV10 single point of a slab in our DFT code (218 atoms): 464 s on 60 vCPUs (AMD EPYC).", "r²SCAN+rVV10 single point of a slab in our DFT code, 2 runs (98 to 120 atoms): 166 to 291 s each on 16 vCPUs (Intel Xeon).", "HSE06 band edges of GeSb₂Te₄, at listed points and over the zone, in our DFT code (7 atoms): 35 s on 16 vCPUs (Intel Xeon).", "HSE06 band edges of GeSb₂Te₄ over the zone, without and with spin–orbit coupling, each started from r²SCAN, in our DFT code (7 atoms): 131 s on 16 vCPUs (Intel Xeon)."]}